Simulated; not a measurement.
{"formula": "Pd2CuSi4", "space_group": "R-3m", "property": "Bader charges", "method": {"name": "r²SCAN, with Bader's analysis of the density", "program": "our DFT code", "known_error": "In our tests on over 100 crystals, our DFT code's and VASP's mean charges of an element differed by 0.01 e in the median, and by about 0.3 e at most, in perchlorates, where our DFT code's match a calculation with all the electrons."}, "notes": ["Sites are numbered by element in the order of the structure's list, and are given only where an element's atoms differ by 0.05 e or more.", "A Bader charge is not an oxidation state: in a salt it's usually smaller, and in an alloy it also counts how the atoms share the space.", "Our own script averages the atoms' charges, and gives any maximum of the density on a bond between two like atoms of a non-metal or metalloid to those atoms.", "Electrons between the atoms, as in an electride, count as an atom's unless the density has a maximum there."], "caution": "The crystal's structure or ground state is in some doubt; see the notes after the results.", "structure": {"cell": {"a": 3.768, "c": 25.889}, "sites": [["Pd", "6c", 0, 0, 0.0974], ["Cu", "3a", 0, 0, 0], ["Si", "6c", 0, 0, 0.1923], ["Si", "6c", 0, 0, 0.3752]], "relaxed_in": "r²SCAN", "starting_structure": "a guess, made by putting other elements into a known structure and scaling its cell"}, "values": {"mean_charges_e": {"Pd": -0.77, "Cu": -0.25, "Si": 0.45}, "charges_of_unlike_sites_e": {"Si1": 0.52, "Si2": 0.37}, "mean_basin_volumes_Å3": {"Pd": 18.0, "Cu": 12.5, "Si": 14.4}}, "ground_state": {"method": "r²SCAN", "program": "our DFT code", "energy_above_hull_meV_per_atom": 169, "magnetic_order": "none"}, "notes_on_the_results": {"notes": ["The remaining notes are on the crystal's structure and ground state.", "The crystal's relaxation moved far from the starting structure."]}, "run_times": {"this_property": ["Our DFT code, r²SCAN single point with Bader charges (7 atoms, 1,024 k-points): 19 s on 4 vCPUs (AMD EPYC)."]}}